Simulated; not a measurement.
{"reaction": "Co(acac)2 + Al(CH3)3 → Co(acac)(CH3) + Al(acac)(CH3)2", "what": "Exchange of ligands in the gas: acac on Co changes places with CH3 on the Al of Al(CH3)3.", "abbreviations": {"acac": "acetylacetonate, C5H7O2"}, "about": "One reaction of two uncharged molecules in the gas. The first is a precursor for atomic layer or chemical vapour deposition, a fragment of one or the product of its earlier exchanges, and the other a co-reactant, etchant, by-product or radical that it may meet. Such reactions run where doses overlap, and are only analogues of those on a surface. The reaction was listed by rule, so the same pair may react faster in another way, and its molecules may never have been made. Each is taken as a monomer, though some, such as BH3 and many of Al's, dimerise. Formulas show which atoms are joined, and no multiple bonds.", "method": {"program": "PySCF 2.15.1, in Gaussian basis sets with density fitting. Elements beyond Kr have scalar-relativistic core potentials, and lighter ones no relativity.", "search": "The learned potential OrbMol-v2 searched each molecule's shapes, conformers and spins. It sought the path from random guesses with the bonds half made, and by drawing the free molecules together, and followed each saddle down on both sides. Isomers of one complex are taken to interconvert freely.", "structures": "The lowest few forms of each molecule and the lowest path's saddles were relaxed in ωB97X-D3(BJ), in def2-TZVP with def2-SVP on C and H. So were that path's intermediates, and the reactants' complex and the deepest one where the potential binds them by over 34 kJ/mol, in one whole spin. That functional also gave the harmonic vibrations (by finite differences), the dipoles, the Mayer bond orders and the Hirshfeld charges, whose free atoms are spherical, spin-restricted Hartree–Fock ones.", "energies": "Single points on those structures in def2-TZVPD, with no counterpoise correction. ωB97M-V is the main method, and each molecule has the spin that is lowest in it. Open shells are unrestricted, and so is a singlet saddle, pair's complex or molecule with a partly filled d shell, where ωB97X-D3(BJ) finds that lower. Those states were tested for stability only in that functional, from which the others start. The d⁰ molecules of Cr, Ru and Os were tested too, unless a doubt says otherwise, but are taken as open shells only where all four functionals prefer that by 8 kJ/mol or more, since exact exchange favours it. Other singlet molecules are restricted and untested. r²SCAN has no exact exchange, and usually puts barriers too low. Spin–orbit coupling is left out, but for the levels of free O, OH and halogen atoms, which are from separate first-order PBE0 runs in our DFT code.", "thermal_terms": "Ideal gases at 1 bar, of rigid rotors with unscaled harmonic vibrations, each in one conformer. The entropy of modes under about 100 cm⁻¹ is damped by Grimme's formula. All the methods share these terms."}, "known_errors": ["Against measurements on small molecules, ωB97M-V missed three of our five marks. Its reaction enthalpies are off by 7 kJ/mol on average (8%) in 27 cases with no transition metal, which passed, and by 20 (24%) in 14 with one, which missed. Its 16 rates of abstraction are off threefold on average, which passed. Its 12 other rates are off twentyfold, and their changes between like cases by 106%, which missed. The worst are its only two of transition metals: Ti(NMe2)4 with NH3 is ten million times too slow, for no known reason, and Fe(CO)4 with H2, which changes spin, 20,000 times too fast. Its 20 activation energies are off by 7 kJ/mol (42%), which missed. In that order CCSD(T), which lacks that Ti case, is off by 6%, 16%, elevenfold, eightfold and 21%. Four more cases have no calculated rate. Nearly all the rates are of silanes and germanes, and none is of Mo, W, Ru, Rh or Ir, nor of an exchange between centres, a silylation, an addition to an oxo or a transfer of O.", "In 47 random cases with a rate, most of them small, a separate search from other random starts gave one over ten times higher in 1 (2%), by 300,000 times, and over ten times lower in 2.", "DFT refines only the potential's lowest saddle for a stage, unless that fails. "], "molecules": {"Co(acac)2": {"spin": "quartet", "reacting_bonds": ["Co–O 1.95 Å, order 0.48; summed over that group's 2 donor atoms, 0.97"], "charges_e": ["Co +0.43"], "dipole_D": 0.01, "symmetry_number": 4}, "Al(CH3)3": {"spin": "singlet", "reacting_bonds": ["Al–C 1.96 Å, order 1.05"], "dipole_D": 0.01, "symmetry_number": 6}, "Co(acac)(CH3)": {"spin": "quartet", "reacting_bonds": ["Co–C 1.98 Å, order 1.04"], "charges_e": ["Co +0.44"], "dipole_D": 3.51, "symmetry_number": 1}, "Al(acac)(CH3)2": {"spin": "singlet", "reacting_bonds": ["Al–O 1.85 Å, order 0.67; summed over that group's 2 donor atoms, 1.34"], "charges_e": ["Al +0.50"], "dipole_D": 4.59, "symmetry_number": 2}}, "reaction_enthalpy_at_298_K_kJ_mol": {"ωB97M-V": -48.2, "PW6B95-D3(BJ)": -50.3, "PBE0-D3(BJ)": -47.8, "r²SCAN-D4": -52.8, "range": "5.0 kJ/mol, 10% of their mean size", "signs": "agree"}, "of_which_zero_point_kJ_mol": 2.7, "reaction_entropy_at_298_K_J_mol_K": 13.3, "ωB97M-V_reaction_free_energy_at_1_bar_kJ_mol": {"100 °C": -53.7, "200 °C": -55.9, "300 °C": -58.2, "400 °C": -60.7}, "paths": [{"whole_spin": "quartet", "tries": 304, "path": "The lowest found, which DFT didn't confirm whole, so it has no rate. A lower one may exist.", "another_search": "Those tries were in two searches, of which the other found no path.", "stages": [{"no_barrier": "On the potential the free reactants can fall together into an intermediate with both the old and the new bonds with no barrier. ωB97X-D3(BJ) single points at 24 places on that approach, from +6 to -112 kJ/mol over those molecules in their lowest spins, show none over 4 kJ/mol, though one between two of them wouldn't show, and that functional and basis tend to bind more than ωB97M-V does."}, {"no_saddle_in_DFT": "The potential has one between an intermediate with both the old and the new bonds and the products' complex. Its run crashed, or ran out of time or memory."}], "lowest_complexes_found": [{"what": "the products' complex", "enthalpy_over_the_free_reactants_at_298_K_kJ_mol": {"ωB97M-V": -118.2, "PW6B95-D3(BJ)": -115.1, "PBE0-D3(BJ)": -109.6, "r²SCAN-D4": -119.8, "range": "10.2 kJ/mol, 9% of their mean size", "signs": "agree"}, "entropy_at_298_K_J_mol_K": -175.6, "parting": ["Co–O 2.14 Å, order 0.20", "Al–C 4.71 Å, order 0.00"], "forming": ["Co–C 1.99 Å, order 1.02", "Al–O 1.88 Å, order 0.64; summed over that group's 2 donor atoms, 1.17"], "charge_on_the_first_reactants_atoms_e": 0.24, "spin_on_them": 2.89}, {"what": "an intermediate with both the old and the new bonds", "enthalpy_over_the_free_reactants_at_298_K_kJ_mol": {"ωB97M-V": -96.8, "PW6B95-D3(BJ)": -94.5, "PBE0-D3(BJ)": -90.8, "r²SCAN-D4": -96.1, "range": "6.0 kJ/mol, 6% of their mean size", "signs": "agree"}, "entropy_at_298_K_J_mol_K": -177.5, "parting": ["Co–O 2.03 Å, order 0.41; summed over that group's 2 donor atoms, 0.60", "Al–C 2.08 Å, order 0.73"], "forming": ["Co–C 2.23 Å, order 0.45", "Al–O 1.84 Å, order 0.54"], "other_bonds_between_the_two": ["Co–Al 2.80 Å, order 0.13"], "charge_on_the_first_reactants_atoms_e": 0.14, "spin_on_them": 2.92}, {"what": "the reactants' complex", "enthalpy_over_the_free_reactants_at_298_K_kJ_mol": {"ωB97M-V": -93.4, "PW6B95-D3(BJ)": -93.4, "PBE0-D3(BJ)": -86.7, "r²SCAN-D4": -90.9, "range": "6.7 kJ/mol, 7% of their mean size", "signs": "agree"}, "entropy_at_298_K_J_mol_K": -175.8, "parting": ["Co–O 1.99 Å, order 0.46; summed over that group's 2 donor atoms, 0.77", "Al–C 1.99 Å, order 0.96"], "forming": ["Co–C 2.81 Å, order 0.12", "Al–O 1.95 Å, order 0.38"], "charge_on_the_first_reactants_atoms_e": 0.28, "spin_on_them": 2.98}]}], "run_times": ["search over shapes, conformers and spins, with the learned potential OrbMol-v2 (29 atoms): 114 s on 16 vCPUs (Intel Xeon).", "ωB97X-D3(BJ) relaxations and vibrations, and single points in four functionals, in PySCF (29 atoms): 11,269 s on 16 vCPUs (Intel Xeon).", "search over shapes, conformers and spins, with the learned potential OrbMol-v2, 3 runs (13 to 23 atoms): 26 to 71 s each on 4 vCPUs (AMD EPYC).", "ωB97X-D3(BJ) relaxations and vibrations, and single points in four functionals, in PySCF (13 atoms): 320 s on 4 vCPUs (AMD EPYC).", "ωB97X-D3(BJ) relaxations and vibrations, and single points in four functionals, in PySCF, 2 runs (19 to 23 atoms): 1,598 to 4,436 s each on 8 vCPUs (AMD EPYC, Intel Xeon).", "search for a reaction's path, with the learned potential OrbMol-v2, 2 runs (42 atoms): 3,565 to 6,707 s each on 16 vCPUs (AMD EPYC).", "ωB97X-D3(BJ) relaxation of a complex, its vibrations, and single points in four functionals, in PySCF, 5 runs (42 atoms): 17,992 to 28,058 s each on 32 vCPUs (AMD EPYC).", "ωB97X-D3(BJ) single points along a path, in PySCF (42 atoms): 11,803 s on 32 vCPUs (AMD EPYC).", "a saddle search in PySCF, with no result as it passed its time limit: 60,004 s on 32 vCPUs (AMD EPYC).", "a saddle search in PySCF, with no result as it passed its time limit: 60,004 s on 60 vCPUs (Intel Xeon)."]}